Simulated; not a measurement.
{"formula": "BaY2ZnS5", "space_group": "I4/mcm", "property": "band gap", "method": {"name": "HSE06, without phonons or spin–orbit coupling, but for the values that name the coupling", "program": "dft", "known_error": "In our tests on 150 semiconductors to which it gave 1 to 4 eV, HSE06 missed the measured gap by 0.3 eV on average, and was up to about 1 eV too narrow in ionic ones."}, "notes": ["Coordinates of k are in the reciprocal axes of the conventional cell."], "structure": {"cell": {"a": 7.705, "c": 13.502}, "sites": [["Ba", "4a", 0, 0, 0.25], ["Y", "8h", 0.1617, 0.6617, 0], ["Zn", "4b", 0, 0.5, 0.25], ["S", "4c", 0, 0, 0], ["S", "16l", 0.1486, 0.6486, 0.3694]], "relaxed_in": "r²SCAN", "starting_structure": "a guess, made by putting other elements into another crystal's structure, and relaxing or resizing it with learned potentials"}, "values": {"band_gap_eV": 2.05, "gap_type": "direct", "valence_top_at": "zone-boundary point k = (0, 0, 1)", "conduction_bottom_at": "zone-boundary point k = (0, 0, 1)", "least_direct_gap_eV": 2.05, "band_gap_with_spin_orbit_eV": 2.05}, "ground_state": {"method": "r²SCAN", "program": "dft", "energy_above_hull_meV_per_atom": 83, "band_gap_eV": 1.51, "magnetic_order": "none"}, "notes_on_the_results": {"notes": ["Spin–orbit coupling doesn't change the gap in r²SCAN on this structure, and so is taken not to change HSE06's."]}, "run_times": {"this_property": ["HSE06 single point with band energies (18 atoms, 3×3×3 k-mesh, bands at 2 k-points): 24 s on 16 vCPUs (AMD EPYC).", "r²SCAN+SOC single point with band energies (18 atoms, 3×3×3 k-mesh, with a search for the band edges over many further k-points): 14 s on 16 vCPUs (AMD EPYC).", "Together these used 10 vCPU-minutes.", "Of these, the runs added for a study of the band edges with spin–orbit coupling (methods run: r²SCAN+SOC) used 3.7 vCPU-minutes.", "A calculation may also rest on runs that weren't added for it."]}}